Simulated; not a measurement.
{"title": "Ordered monolayers of R–COOH (R = undec-10-enyl) on bare W(110)", "method": "Plane-wave PAW DFT in VASP 6.6.1, at 0 K with no vibrations. rev-vdW-DF2 relaxed the structures, and r²SCAN+rVV10, optB88-vdW and BEEF-vdW are single points on those. The three vdW-DFs use VASP's recommended PAW datasets at 500 eV, and r²SCAN+rVV10 harder ones at 600 eV. The single points have real-space projectors, a dipole correction and on a metal a finer mesh of k-points than the relaxations. Smearing is Gaussian, of 0.15 eV on a metal and otherwise 0.03, and energies are extrapolated to none. At each density, rigid molecules with extended chains were packed from random starts, the learned potential PET-MAD-S with D3 relaxed and varied the best of those, and DFT relaxed the lowest few. The free molecule is the lowest of up to four conformers, with its chain extended. A second search on the potential began from the lowest arrangements of the heads and their protons that it had found with ethyl tails.", "known_errors": "This kind of calculation missed our marks against measured monolayers, each of which was compared at its measured density, or else at the one with the lowest energy per molecule. For 33 layers the change of work function was off by 0.5 to 0.6 eV (69 to 87%, by the functional), mostly too negative, which is about as poor as guessing one value. Only 8 of those were measured from a clean face, and there rev-vdW-DF2 was off by 0.4 eV (56%). The tilts of 22 were off by 23° (109%), mostly too large. The thicknesses of 13 were off by 18%, and the densities of 18 by 19%, both mostly too small. The energies are unchecked. A second, harder search of 55 random layers found a packing over 0.1 eV lower for 3 of them, by up to 0.3 eV (16%). It moved their changes of work function, which depend strongly on the packing, by about 0.14 eV (12%) on average, and by up to 1.6 eV. Finer k-points moved 16 layers' energies by at most 0.02 eV (0.3% on average). The layer is a perfect crystal with at most three molecules in its cell, on a flat face. So small a cell can space the heads unevenly, which overstates a layer's crowding. A real layer has disordered chains, domains and pinholes, and may rebuild the face, as thiolates do on Cu, Ag and Au by binding adatoms. The search started from the stated form of the head, with acidic protons free to move, so another form may be lower. No barrier to forming the layer, or to its falling apart, was calculated. The energies leave out the entropy that a gas loses on binding, and any solvent, so they don't by themselves say which density forms. ", "face": {"name": "bare W(110)", "made": "The slab was cut from the bulk crystal, with 4 atomic layers. The lowest 2 are held at the bulk's places. It keeps the lattice constants of r²SCAN+rVV10, and was relaxed again in each layer's own cell."}, "molecule": {"formula": "C₁₂H₂₂O₂", "smiles": "OC(=O)CCCCCCCCCC=C", "R": "undec-10-enyl"}, "equation": "R–COOH → RCOO* + ½ H₂", "notation": "* marks what is on the face, and a negative energy is downhill from the clean face and the gas. A tilt is from the face's normal, and the thickness runs from the clean face's highest atom to each molecule's highest, both other than H, and is averaged over the cell's molecules. The change of work function is that of the vacuum level over the face, against that under the slab.", "layers": [{"molecules_per_nm²": 4.72, "area_per_molecule_Å²": 21.2, "molecules_in_the_cell": 1, "k_points": "9×10", "energy_of_the_equation_per_molecule_eV": {"rev-vdW-DF2": -3.04, "r²SCAN+rVV10": -3.2, "optB88-vdW": -3.4, "BEEF-vdW": -2.26}, "energy_per_area_in_rev-vdW-DF2_eV_per_nm²": -14.3, "change_of_work_function_eV": {"rev-vdW-DF2": -0.81, "r²SCAN+rVV10": -0.92, "optB88-vdW": -0.73, "BEEF-vdW": -0.69}, "work_function_of_the_clean_slab_eV": {"rev-vdW-DF2": 5.07, "r²SCAN+rVV10": 5.02, "optB88-vdW": 5.07, "BEEF-vdW": 5.07}, "tilt_of_each_tail_degrees": [35], "thickness_Å": 13.3, "gauche_bonds_within_the_cell's_tails": 0, "each_molecule's_bonds_to_the_face_Å": ["O–W 2.14, O–W 2.17, O–W 2.20, O–W 2.21, C–W 2.31, C–W 2.63"], "packings_relaxed_with_the_potential": 226, "DFT's_other_packings_above_it_eV_per_molecule": [0.03, 0.06, 0.12], "notes_on_the_results": {"doubts": ["A carboxylate has bent over, and binds through its carbon too, with two single C–O bonds. Its dipole is unlike the upright form's."]}}, {"molecules_per_nm²": 4.04, "area_per_molecule_Å²": 24.7, "molecules_in_the_cell": 2, "k_points": "4×9", "energy_of_the_equation_per_molecule_eV": {"rev-vdW-DF2": -3.0, "r²SCAN+rVV10": -3.15, "optB88-vdW": -3.38, "BEEF-vdW": -2.44}, "energy_per_area_in_rev-vdW-DF2_eV_per_nm²": -12.1, "change_of_work_function_eV": {"rev-vdW-DF2": -1.32, "r²SCAN+rVV10": -1.42, "optB88-vdW": -1.26, "BEEF-vdW": -1.22}, "work_function_of_the_clean_slab_eV": {"rev-vdW-DF2": 5.12, "r²SCAN+rVV10": 5.02, "optB88-vdW": 5.07, "BEEF-vdW": 5.07}, "tilt_of_each_tail_degrees": [42, 46], "thickness_Å": 12.5, "gauche_bonds_within_the_cell's_tails": 0, "each_molecule's_bonds_to_the_face_Å": ["O–W 2.15, O–W 2.16, O–W 2.19, O–W 2.19, C–W 2.25, C–W 2.64", "O–W 2.08, O–W 2.11"], "packings_relaxed_with_the_potential": 234, "DFT's_other_packings_above_it_eV_per_molecule": [0.07, 0.09, 0.1], "notes_on_the_results": {"doubts": ["A carboxylate has bent over, and binds through its carbon too, with two single C–O bonds. Its dipole is unlike the upright form's."]}}, {"molecules_per_nm²": 3.54, "area_per_molecule_Å²": 28.3, "molecules_in_the_cell": 1, "k_points": "8×8", "energy_of_the_equation_per_molecule_eV": {"rev-vdW-DF2": -3.13, "r²SCAN+rVV10": -3.26, "optB88-vdW": -3.48, "BEEF-vdW": -2.36}, "energy_per_area_in_rev-vdW-DF2_eV_per_nm²": -11.1, "change_of_work_function_eV": {"rev-vdW-DF2": -0.9, "r²SCAN+rVV10": -1.01, "optB88-vdW": -0.83, "BEEF-vdW": -0.78}, "work_function_of_the_clean_slab_eV": {"rev-vdW-DF2": 5.07, "r²SCAN+rVV10": 5.02, "optB88-vdW": 5.06, "BEEF-vdW": 5.06}, "tilt_of_each_tail_degrees": [53], "thickness_Å": 10.7, "gauche_bonds_within_the_cell's_tails": 0, "each_molecule's_bonds_to_the_face_Å": ["O–W 2.16, O–W 2.16, O–W 2.20, O–W 2.23, C–W 2.25, C–W 2.66"], "packings_relaxed_with_the_potential": 238, "DFT's_other_packings_above_it_eV_per_molecule": [0.18], "notes_on_the_results": {"doubts": ["A carboxylate has bent over, and binds through its carbon too, with two single C–O bonds. Its dipole is unlike the upright form's."]}}], "between_the_densities": {"molecules_per_nm²_with_the_lowest_energy_per_molecule": {"rev-vdW-DF2": 3.54, "r²SCAN+rVV10": 3.54, "optB88-vdW": 3.54, "BEEF-vdW": 4.04}, "one_density_is_within_0.05_eV_of_the_lowest_in_every_method": false, "energy_of_each_added_molecule_eV": {"from 3.54 to 4.04 per nm²": {"rev-vdW-DF2": -2.1, "r²SCAN+rVV10": -2.4, "optB88-vdW": -2.7, "BEEF-vdW": -3.0}, "from 4.04 to 4.72 per nm²": {"rev-vdW-DF2": -3.3, "r²SCAN+rVV10": -3.5, "optB88-vdW": -3.5, "BEEF-vdW": -1.2}}, "note": "An added molecule's energy is a small difference between two layers, which magnifies their errors several times."}, "structure_of_one_layer": {"molecules_per_nm²": 4.72, "cell_Å": [[0.913, 5.162, 0.0], [-3.65, 2.581, 0.0], [0.0, 0.0, 42.0]], "atoms_Å": ["W -2.74 3.87 1.00 held", "W -1.83 5.16 3.24 held", "W -1.82 1.29 5.50", "W -0.96 2.61 7.65", "W 0.00 3.87 1.00 held", "W 0.00 0.00 3.24 held", "W -2.75 3.86 5.48", "W -1.81 5.15 7.62", "W -1.83 1.29 1.00 held", "W -0.91 2.58 3.24 held", "W 0.01 3.88 5.47", "W -3.68 2.55 7.82", "O -3.01 1.15 9.38", "C -1.90 1.96 9.66", "O -0.67 1.37 9.40", "C -2.03 2.59 11.03", "C -0.89 3.48 11.52", "C -1.16 3.92 12.96", "C -0.05 4.76 13.59", "C -0.35 5.14 15.04", "C 0.74 5.98 15.70", "C 0.44 6.34 17.15", "C 1.55 7.17 17.81", "C 1.25 7.50 19.28", "C 2.34 8.31 19.93", "C 3.04 7.93 21.00", "H -2.15 1.73 11.73", "H -2.98 3.14 11.05", "H -0.79 4.35 10.85", "H 0.07 2.93 11.46", "H -2.11 4.49 12.99", "H -1.33 3.02 13.59", "H 0.90 4.19 13.56", "H 0.12 5.67 13.00", "H -0.51 4.22 15.64", "H -1.31 5.69 15.08", "H 0.90 6.91 15.11", "H 1.70 5.43 15.65", "H 0.28 5.42 17.74", "H -0.51 6.90 17.20", "H 1.70 8.11 17.25", "H 2.51 6.62 17.75", "H 1.10 6.56 19.85", "H 0.30 8.06 19.33", "H 2.55 9.28 19.46", "H 2.86 6.97 21.49", "H 3.83 8.56 21.42"]}, "run_times": ["rev-vdW-DF2 relaxation of a molecule in VASP, with the learned potential PET-MAD-S choosing the steps, 4 runs (36 atoms): 355 to 685 s each on 32 vCPUs (AMD EPYC, Intel Xeon).", "single points of a molecule in VASP, in rev-vdW-DF2, optB88-vdW, BEEF-vdW (36 atoms): 365 s on 32 vCPUs (AMD EPYC).", "single points of a molecule in VASP, in r²SCAN+rVV10 (36 atoms): 386 s on 32 vCPUs (AMD EPYC).", "rev-vdW-DF2 relaxation of a molecule in VASP, with the learned potential PET-MAD-S choosing the steps (2 atoms): 160 s on 8 vCPUs (AMD EPYC).", "single points of a molecule in VASP, in rev-vdW-DF2, optB88-vdW, BEEF-vdW (2 atoms): 206 s on 8 vCPUs (AMD EPYC).", "single points of a molecule in VASP, in r²SCAN+rVV10 (2 atoms): 183 s on 8 vCPUs (AMD EPYC).", "search over packings with the learned potential PET-MAD-S and D3, 12 runs (22 to 51 atoms): 102 to 494 s each on 16 vCPUs (AMD EPYC, Intel Xeon).", "rev-vdW-DF2 relaxation in VASP, with the learned potential PET-MAD-S choosing the steps, 12 runs (12 to 47 atoms): 665 to 3,917 s each on 16 vCPUs (AMD EPYC, Intel Xeon).", "single points in VASP, in rev-vdW-DF2, optB88-vdW, BEEF-vdW, 6 runs (12 to 47 atoms): 2,152 to 5,491 s each on 16 vCPUs (AMD EPYC).", "single points in VASP, in r²SCAN+rVV10, 6 runs (12 to 98 atoms): 2,682 to 6,655 s each on 32 vCPUs (AMD EPYC).", "single points in VASP, in rev-vdW-DF2, with spin (47 atoms): 809 s on 16 vCPUs (AMD EPYC).", "search over packings with the learned potential PET-MAD-S and D3, 6 runs (48 to 98 atoms): 257 to 673 s each on 32 vCPUs (AMD EPYC, Intel Xeon).", "rev-vdW-DF2 relaxation in VASP, with the learned potential PET-MAD-S choosing the steps, 6 runs (51 to 98 atoms): 931 to 7,154 s each on 32 vCPUs (AMD EPYC, Intel Xeon).", "single points in VASP, in rev-vdW-DF2, optB88-vdW, BEEF-vdW, 4 runs (51 to 98 atoms): 2,629 to 4,232 s each on 32 vCPUs (AMD EPYC).", "single points in VASP, in rev-vdW-DF2, with spin, 2 runs (51 to 98 atoms): 618 to 854 s each on 32 vCPUs (AMD EPYC)."]}